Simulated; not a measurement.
{"series": "Solutes and the host's own atoms diffusing along the Σ7 (321)[-111] symmetric tilt boundary of Rh (fcc)", "what_changes": "the moving element", "about": "These values are gathered from the members' own records, and the series may have further members that aren't given here. A pair of members is compared in the methods that have both. The methods disagree on it if two put it in opposite orders, each by more than any stated margin, and it's otherwise too close to tell if one is within that margin. Signs are counted likewise. A percentage is null where the mean size is within the margin. Agreement between methods doesn't show that they're right.", "quantities": [{"quantity": "activation energy in the easiest direction, in eV", "methods_and_checks": [{"for": ["H", "B", "C", "N", "O", "F", "Mg", "Al", "Si", "P", "S", "Cl", "Ti", "Ni", "Cu", "Zn", "Mo", "Ru", "Rh's own atoms", "Ag", "Sn", "Ta", "W"], "about": "r²SCAN forms and saddles in the DFT code, from a learned potential's search, with the other methods as single points on those structures, scaled to their own lattices. They're at 0 K, with one defect in a small periodic cell. Each activation energy counts from the lowest state in its own cell, so a boundary that binds the mover can have a higher one than the crystal and still carry more. H, B, C, N and O were made to travel only as interstitials. This sort missed its lab check, of activation energies in metals. Differences between guests in one metal were off by 0.41 eV, or 148% of their measured size. Differences between metals' self-diffusion were off by 0.50 eV, or 54% of their measured size. Most guests' measurements are of the triple product, which includes segregation, and were compared with the route's top over the guest in the perfect crystal. The median of three of our higher-energy boundaries stood for a polycrystal. Each was taken in its easiest direction, though a real polycrystal needs the harder ones too."}, {"for": ["Mn", "Co"], "about": "r²SCAN forms and saddles in the DFT code, from a learned potential's search, with the other methods as single points on those structures, scaled to their own lattices. They're at 0 K, with one defect in a small periodic cell. Each activation energy counts from the lowest state in its own cell, so a boundary that binds the mover can have a higher one than the crystal and still carry more. H, B, C, N and O were made to travel only as interstitials. This sort missed its lab check, of activation energies in metals. Differences between guests in one metal were off by 0.41 eV, or 148% of their measured size. Differences between metals' self-diffusion were off by 0.50 eV, or 54% of their measured size. Most guests' measurements are of the triple product, which includes segregation, and were compared with the route's top over the guest in the perfect crystal. The median of three of our higher-energy boundaries stood for a polycrystal. Each was taken in its easiest direction, though a real polycrystal needs the harder ones too."}], "members": [{"member": "H", "r²SCAN": 0.14, "PBEsol": 0.18, "RPBE": 0.13}, {"member": "B", "r²SCAN": 1.1, "PBEsol": 1.31, "RPBE": 1.01}, {"member": "C", "r²SCAN": 0.6, "PBEsol": 0.56, "RPBE": 0.58}, {"member": "N", "r²SCAN": 0.74, "PBEsol": 0.73, "RPBE": 0.69}, {"member": "O", "r²SCAN": 0.53, "PBEsol": 0.64, "RPBE": 0.4}, {"member": "F", "r²SCAN": 1.23, "PBEsol": 1.36, "RPBE": 1.22}, {"member": "Mg", "r²SCAN": 1.79, "PBEsol": 1.85, "RPBE": 1.62}, {"member": "Al", "r²SCAN": 1.9, "PBEsol": 2.05, "RPBE": 1.73}, {"member": "Si", "r²SCAN": 2.13, "PBEsol": 2.25, "RPBE": 1.94}, {"member": "P", "r²SCAN": 1.74, "PBEsol": 1.95, "RPBE": 1.61}, {"member": "S", "r²SCAN": 1.41, "PBEsol": 1.63, "RPBE": 1.27}, {"member": "Cl", "r²SCAN": 1.73, "PBEsol": 1.9, "RPBE": 1.58}, {"member": "Ti", "r²SCAN": 1.93, "PBEsol": 1.98, "RPBE": 1.71}, {"member": "Mn", "r²SCAN": 1.81, "PBEsol": 1.98, "RPBE": 1.64}, {"member": "Co", "r²SCAN": 1.93, "PBEsol": 2.31, "RPBE": 1.89}, {"member": "Ni", "r²SCAN": 1.96, "PBEsol": 2.18, "RPBE": 1.8}, {"member": "Cu", "r²SCAN": 1.9, "PBEsol": 2.05, "RPBE": 1.72}, {"member": "Zn", "r²SCAN": 1.84, "PBEsol": 2.03, "RPBE": 1.66}, {"member": "Mo", "r²SCAN": 1.96, "PBEsol": 2.04, "RPBE": 1.82}, {"member": "Ru", "r²SCAN": 2.06, "PBEsol": 2.19, "RPBE": 1.87}, {"member": "Rh's own atoms", "r²SCAN": 1.6, "PBEsol": 1.72, "RPBE": 1.45}, {"member": "Ag", "r²SCAN": 1.75, "PBEsol": 1.84, "RPBE": 1.58}, {"member": "Sn", "r²SCAN": 1.6, "PBEsol": 1.65, "RPBE": 1.41}, {"member": "Ta", "r²SCAN": 1.96, "PBEsol": 2.01, "RPBE": 1.77}, {"member": "W", "r²SCAN": 2.11, "PBEsol": 2.21, "RPBE": 1.91}], "agreement": {"margin": 0.05, "PBEsol against r²SCAN": {"on_each_member's_sign": {"agree": 25, "disagree": 0}, "on_each_pair's_order": {"agree": 252, "disagree": 4, "too_close_to_tell": 44}, "mean_difference": 0.126, "mean_absolute_difference_as_percent_of_the_mean_size": 8.2, "mean_absolute_difference_in_changes_between_members_as_percent_of_their_mean_size": 17.1}, "RPBE against r²SCAN": {"on_each_member's_sign": {"agree": 25, "disagree": 0}, "on_each_pair's_order": {"agree": 263, "disagree": 0, "too_close_to_tell": 37}, "mean_difference": -0.138, "mean_absolute_difference_as_percent_of_the_mean_size": 8.7, "mean_absolute_difference_in_changes_between_members_as_percent_of_their_mean_size": 12.0}}}, {"quantity": "segregation energy of the lowest state, in eV (negative where it's bound)", "methods_and_checks": [{"for": ["H", "B", "C", "N", "O", "F", "Mg", "Al", "Si", "P", "S", "Cl", "Ti", "Ni", "Cu", "Zn", "Mo", "Ru", "Ag", "Sn", "Ta", "W"], "about": "r²SCAN forms and saddles in the DFT code, from a learned potential's search, with the other methods as single points on those structures, scaled to their own lattices. They're at 0 K, with one defect in a small periodic cell. Each activation energy counts from the lowest state in its own cell, so a boundary that binds the mover can have a higher one than the crystal and still carry more. H, B, C, N and O were made to travel only as interstitials. This sort missed its lab check, of activation energies in metals. Differences between guests in one metal were off by 0.41 eV, or 148% of their measured size. Differences between metals' self-diffusion were off by 0.50 eV, or 54% of their measured size. Most guests' measurements are of the triple product, which includes segregation, and were compared with the route's top over the guest in the perfect crystal. The median of three of our higher-energy boundaries stood for a polycrystal. Each was taken in its easiest direction, though a real polycrystal needs the harder ones too."}, {"for": ["Mn", "Co"], "about": "r²SCAN forms and saddles in the DFT code, from a learned potential's search, with the other methods as single points on those structures, scaled to their own lattices. They're at 0 K, with one defect in a small periodic cell. Each activation energy counts from the lowest state in its own cell, so a boundary that binds the mover can have a higher one than the crystal and still carry more. H, B, C, N and O were made to travel only as interstitials. This sort missed its lab check, of activation energies in metals. Differences between guests in one metal were off by 0.41 eV, or 148% of their measured size. Differences between metals' self-diffusion were off by 0.50 eV, or 54% of their measured size. Most guests' measurements are of the triple product, which includes segregation, and were compared with the route's top over the guest in the perfect crystal. The median of three of our higher-energy boundaries stood for a polycrystal. Each was taken in its easiest direction, though a real polycrystal needs the harder ones too."}], "members": [{"member": "H", "r²SCAN": -0.27, "PBEsol": -0.26, "RPBE": -0.21}, {"member": "B", "r²SCAN": -1.06, "PBEsol": -1.3, "RPBE": -0.93}, {"member": "C", "r²SCAN": -0.45, "PBEsol": -0.41, "RPBE": -0.36}, {"member": "N", "r²SCAN": -0.94, "PBEsol": -0.92, "RPBE": -0.85}, {"member": "O", "r²SCAN": -0.99, "PBEsol": -1.22, "RPBE": -0.94}, {"member": "F", "r²SCAN": -1.4, "PBEsol": -1.46, "RPBE": -1.29}, {"member": "Mg", "r²SCAN": -0.18, "PBEsol": -0.21, "RPBE": -0.18}, {"member": "Al", "r²SCAN": -0.12, "PBEsol": -0.19, "RPBE": -0.14}, {"member": "Si", "r²SCAN": -0.86, "PBEsol": -0.89, "RPBE": -0.84}, {"member": "P", "r²SCAN": -1.68, "PBEsol": -1.65, "RPBE": -1.66}, {"member": "S", "r²SCAN": -1.55, "PBEsol": -1.66, "RPBE": -1.41}, {"member": "Cl", "r²SCAN": -1.6, "PBEsol": -1.61, "RPBE": -1.45}, {"member": "Ti", "r²SCAN": -0.03, "PBEsol": -0.08, "RPBE": -0.03}, {"member": "Mn", "r²SCAN": -0.07, "PBEsol": -0.03, "RPBE": -0.03}, {"member": "Co", "r²SCAN": -0.21, "PBEsol": -0.33, "RPBE": -0.23}, {"member": "Ni", "r²SCAN": -0.23, "PBEsol": -0.33, "RPBE": -0.24}, {"member": "Cu", "r²SCAN": -0.19, "PBEsol": -0.26, "RPBE": -0.17}, {"member": "Zn", "r²SCAN": -0.14, "PBEsol": -0.22, "RPBE": -0.14}, {"member": "Mo", "r²SCAN": -0.03, "PBEsol": -0.03, "RPBE": -0.03}, {"member": "Ru", "note": "For Ru in place of Rh, with one Rh vacancy, in the perfect crystal: the final single point at its highest point in any direction is magnetic, which lowers it by 0.15 eV in r²SCAN, and it wasn't relaxed in that state.", "r²SCAN": -0.05, "PBEsol": -0.03, "RPBE": -0.04}, {"member": "Ag", "r²SCAN": -0.3, "PBEsol": -0.29, "RPBE": -0.29}, {"member": "Sn", "r²SCAN": -0.28, "PBEsol": -0.35, "RPBE": -0.3}, {"member": "Ta", "r²SCAN": -0.06, "PBEsol": -0.11, "RPBE": -0.05}, {"member": "W", "r²SCAN": -0.03, "PBEsol": -0.03, "RPBE": -0.03}], "agreement": {"margin": 0.05, "PBEsol against r²SCAN": {"on_each_member's_sign": {"agree": 19, "disagree": 0, "too_close_to_tell": 5}, "on_each_pair's_order": {"agree": 232, "disagree": 1, "too_close_to_tell": 43}, "mean_difference": -0.0479, "mean_absolute_difference_as_percent_of_the_mean_size": 11.7, "mean_absolute_difference_in_changes_between_members_as_percent_of_their_mean_size": 13.4}, "RPBE against r²SCAN": {"on_each_member's_sign": {"agree": 18, "disagree": 0, "too_close_to_tell": 6}, "on_each_pair's_order": {"agree": 236, "disagree": 0, "too_close_to_tell": 40}, "mean_difference": 0.0367, "mean_absolute_difference_as_percent_of_the_mean_size": 8.0, "mean_absolute_difference_in_changes_between_members_as_percent_of_their_mean_size": 9.6}}}, {"quantity": "activation energy in the easiest direction less the perfect crystal's, in eV", "methods_and_checks": [{"for": ["H", "B", "C", "N", "O", "F", "Mg", "Al", "Si", "P", "S", "Cl", "Ti", "Ni", "Cu", "Zn", "Mo", "Ru", "Rh's own atoms", "Ag", "Sn", "Ta", "W"], "about": "r²SCAN forms and saddles in the DFT code, from a learned potential's search, with the other methods as single points on those structures, scaled to their own lattices. They're at 0 K, with one defect in a small periodic cell. Each activation energy counts from the lowest state in its own cell, so a boundary that binds the mover can have a higher one than the crystal and still carry more. H, B, C, N and O were made to travel only as interstitials. This sort missed its lab check, of activation energies in metals. Differences between guests in one metal were off by 0.41 eV, or 148% of their measured size. Differences between metals' self-diffusion were off by 0.50 eV, or 54% of their measured size. Most guests' measurements are of the triple product, which includes segregation, and were compared with the route's top over the guest in the perfect crystal. The median of three of our higher-energy boundaries stood for a polycrystal. Each was taken in its easiest direction, though a real polycrystal needs the harder ones too."}, {"for": ["Mn", "Co"], "about": "r²SCAN forms and saddles in the DFT code, from a learned potential's search, with the other methods as single points on those structures, scaled to their own lattices. They're at 0 K, with one defect in a small periodic cell. Each activation energy counts from the lowest state in its own cell, so a boundary that binds the mover can have a higher one than the crystal and still carry more. H, B, C, N and O were made to travel only as interstitials. This sort missed its lab check, of activation energies in metals. Differences between guests in one metal were off by 0.41 eV, or 148% of their measured size. Differences between metals' self-diffusion were off by 0.50 eV, or 54% of their measured size. Most guests' measurements are of the triple product, which includes segregation, and were compared with the route's top over the guest in the perfect crystal. The median of three of our higher-energy boundaries stood for a polycrystal. Each was taken in its easiest direction, though a real polycrystal needs the harder ones too."}], "members": [{"member": "H", "r²SCAN": -0.24, "PBEsol": -0.31, "RPBE": -0.25}, {"member": "B", "r²SCAN": -1.07, "PBEsol": -1.0, "RPBE": -1.03}, {"member": "C", "r²SCAN": -1.01, "PBEsol": -1.26, "RPBE": -0.96}, {"member": "N", "r²SCAN": -0.49, "PBEsol": -0.66, "RPBE": -0.44}, {"member": "O", "r²SCAN": -1.0, "PBEsol": -0.84, "RPBE": -0.93}, {"member": "F", "r²SCAN": -1.23, "PBEsol": -1.11, "RPBE": -1.1}, {"member": "Mg", "r²SCAN": -1.8, "PBEsol": -2.07, "RPBE": -1.7}, {"member": "Al", "r²SCAN": -1.57, "PBEsol": -1.76, "RPBE": -1.48}, {"member": "Si", "r²SCAN": -0.73, "PBEsol": -0.99, "RPBE": -0.68}, {"member": "P", "r²SCAN": -0.33, "PBEsol": -0.56, "RPBE": -0.28}, {"member": "S", "r²SCAN": -0.76, "PBEsol": -0.88, "RPBE": -0.8}, {"member": "Cl", "r²SCAN": -1.0, "PBEsol": -1.28, "RPBE": -1.02}, {"member": "Ti", "r²SCAN": -1.79, "PBEsol": -2.09, "RPBE": -1.74}, {"member": "Mn", "r²SCAN": -1.8, "PBEsol": -1.93, "RPBE": -1.7}, {"member": "Co", "r²SCAN": -1.51, "PBEsol": -1.48, "RPBE": -1.32}, {"member": "Ni", "r²SCAN": -1.47, "PBEsol": -1.59, "RPBE": -1.39}, {"member": "Cu", "r²SCAN": -1.54, "PBEsol": -1.73, "RPBE": -1.49}, {"member": "Zn", "r²SCAN": -1.65, "PBEsol": -1.79, "RPBE": -1.58}, {"member": "Mo", "r²SCAN": -1.97, "PBEsol": -2.19, "RPBE": -1.87}, {"member": "Ru", "note": "For Ru in place of Rh, with one Rh vacancy, in the perfect crystal: the final single point at its highest point in any direction is magnetic, which lowers it by 0.15 eV in r²SCAN, and it wasn't relaxed in that state.", "r²SCAN": -1.86, "PBEsol": -2.25, "RPBE": -1.89}, {"member": "Rh's own atoms", "r²SCAN": -2.1, "PBEsol": -2.36, "RPBE": -1.99}, {"member": "Ag", "r²SCAN": -1.7, "PBEsol": -1.99, "RPBE": -1.62}, {"member": "Sn", "r²SCAN": -1.82, "PBEsol": -2.1, "RPBE": -1.75}, {"member": "Ta", "r²SCAN": -1.75, "PBEsol": -2.04, "RPBE": -1.69}, {"member": "W", "r²SCAN": -2.06, "PBEsol": -2.23, "RPBE": -1.99}], "agreement": {"margin": 0.05, "PBEsol against r²SCAN": {"on_each_member's_sign": {"agree": 25, "disagree": 0}, "on_each_pair's_order": {"agree": 268, "disagree": 7, "too_close_to_tell": 25}, "mean_difference": -0.17, "mean_absolute_difference_as_percent_of_the_mean_size": 14.6, "mean_absolute_difference_in_changes_between_members_as_percent_of_their_mean_size": 24.5}, "RPBE against r²SCAN": {"on_each_member's_sign": {"agree": 25, "disagree": 0}, "on_each_pair's_order": {"agree": 277, "disagree": 0, "too_close_to_tell": 23}, "mean_difference": 0.0624, "mean_absolute_difference_as_percent_of_the_mean_size": 5.1, "mean_absolute_difference_in_changes_between_members_as_percent_of_their_mean_size": 8.8}}}, {"quantity": "activation energy of that mover's dilute flux in the easiest direction less the perfect crystal's, in eV (with the segregation energy counted)", "methods_and_checks": [{"for": ["H", "B", "C", "N", "O", "F", "Mg", "Al", "Si", "P", "S", "Cl", "Ti", "Ni", "Cu", "Zn", "Mo", "Ru", "Ag", "Sn", "Ta", "W"], "about": "r²SCAN forms and saddles in the DFT code, from a learned potential's search, with the other methods as single points on those structures, scaled to their own lattices. They're at 0 K, with one defect in a small periodic cell. Each activation energy counts from the lowest state in its own cell, so a boundary that binds the mover can have a higher one than the crystal and still carry more. H, B, C, N and O were made to travel only as interstitials. This sort missed its lab check, of activation energies in metals. Differences between guests in one metal were off by 0.41 eV, or 148% of their measured size. Differences between metals' self-diffusion were off by 0.50 eV, or 54% of their measured size. Most guests' measurements are of the triple product, which includes segregation, and were compared with the route's top over the guest in the perfect crystal. The median of three of our higher-energy boundaries stood for a polycrystal. Each was taken in its easiest direction, though a real polycrystal needs the harder ones too."}, {"for": ["Mn", "Co"], "about": "r²SCAN forms and saddles in the DFT code, from a learned potential's search, with the other methods as single points on those structures, scaled to their own lattices. They're at 0 K, with one defect in a small periodic cell. Each activation energy counts from the lowest state in its own cell, so a boundary that binds the mover can have a higher one than the crystal and still carry more. H, B, C, N and O were made to travel only as interstitials. This sort missed its lab check, of activation energies in metals. Differences between guests in one metal were off by 0.41 eV, or 148% of their measured size. Differences between metals' self-diffusion were off by 0.50 eV, or 54% of their measured size. Most guests' measurements are of the triple product, which includes segregation, and were compared with the route's top over the guest in the perfect crystal. The median of three of our higher-energy boundaries stood for a polycrystal. Each was taken in its easiest direction, though a real polycrystal needs the harder ones too."}], "members": [{"member": "H", "r²SCAN": -0.5, "PBEsol": -0.56, "RPBE": -0.46}, {"member": "B", "r²SCAN": -2.13, "PBEsol": -2.29, "RPBE": -1.96}, {"member": "C", "r²SCAN": -1.46, "PBEsol": -1.67, "RPBE": -1.32}, {"member": "N", "r²SCAN": -1.44, "PBEsol": -1.58, "RPBE": -1.29}, {"member": "O", "r²SCAN": -1.99, "PBEsol": -2.06, "RPBE": -1.87}, {"member": "F", "r²SCAN": -2.62, "PBEsol": -2.57, "RPBE": -2.39}, {"member": "Mg", "r²SCAN": -1.98, "PBEsol": -2.27, "RPBE": -1.88}, {"member": "Al", "r²SCAN": -1.68, "PBEsol": -1.95, "RPBE": -1.62}, {"member": "Si", "r²SCAN": -1.58, "PBEsol": -1.88, "RPBE": -1.52}, {"member": "P", "r²SCAN": -2.02, "PBEsol": -2.21, "RPBE": -1.94}, {"member": "S", "r²SCAN": -2.31, "PBEsol": -2.54, "RPBE": -2.22}, {"member": "Cl", "r²SCAN": -2.6, "PBEsol": -2.89, "RPBE": -2.47}, {"member": "Ti", "r²SCAN": -1.82, "PBEsol": -2.17, "RPBE": -1.77}, {"member": "Mn", "r²SCAN": -1.87, "PBEsol": -1.96, "RPBE": -1.73}, {"member": "Co", "r²SCAN": -1.72, "PBEsol": -1.81, "RPBE": -1.55}, {"member": "Ni", "r²SCAN": -1.7, "PBEsol": -1.91, "RPBE": -1.63}, {"member": "Cu", "r²SCAN": -1.73, "PBEsol": -1.99, "RPBE": -1.66}, {"member": "Zn", "r²SCAN": -1.78, "PBEsol": -2.0, "RPBE": -1.72}, {"member": "Mo", "r²SCAN": -2.0, "PBEsol": -2.22, "RPBE": -1.9}, {"member": "Ru", "note": "For Ru in place of Rh, with one Rh vacancy, in the perfect crystal: the final single point at its highest point in any direction is magnetic, which lowers it by 0.15 eV in r²SCAN, and it wasn't relaxed in that state.", "r²SCAN": -1.91, "PBEsol": -2.28, "RPBE": -1.93}, {"member": "Ag", "r²SCAN": -2.0, "PBEsol": -2.28, "RPBE": -1.91}, {"member": "Sn", "r²SCAN": -2.1, "PBEsol": -2.45, "RPBE": -2.05}, {"member": "Ta", "r²SCAN": -1.81, "PBEsol": -2.15, "RPBE": -1.74}, {"member": "W", "r²SCAN": -2.09, "PBEsol": -2.26, "RPBE": -2.02}], "agreement": {"margin": 0.05, "PBEsol against r²SCAN": {"on_each_member's_sign": {"agree": 24, "disagree": 0}, "on_each_pair's_order": {"agree": 223, "disagree": 7, "too_close_to_tell": 46}, "mean_difference": -0.213, "mean_absolute_difference_as_percent_of_the_mean_size": 11.6, "mean_absolute_difference_in_changes_between_members_as_percent_of_their_mean_size": 28.4}, "RPBE against r²SCAN": {"on_each_member's_sign": {"agree": 24, "disagree": 0}, "on_each_pair's_order": {"agree": 238, "disagree": 1, "too_close_to_tell": 37}, "mean_difference": 0.0954, "mean_absolute_difference_as_percent_of_the_mean_size": 5.2, "mean_absolute_difference_in_changes_between_members_as_percent_of_their_mean_size": 13.8}}}]}